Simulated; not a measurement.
{"property": "nucleation of a metal on a surface: a small cluster, flat against heaped", "metal": "W", "atoms": 2, "substrate": "bare WC(0001), ending in W", "series": ["W clusters on bare WC(0001), ending in W, by the number of atoms", "Clusters of 2 atoms on bare WC(0001), ending in W, by the metal", "Clusters of 2 W atoms, by the substrate"], "slab": "The slab was cut from the bulk crystal, with 7 atomic layers, and W outermost on both sides. The lowest 3 are held at the bulk's places. Its cell has 84 atoms.", "method": "Plane-wave PAW DFT, with a dipole correction, a 3×3 k-mesh and 0.15 eV of Gaussian smearing, from which the energies are extrapolated to none. r²SCAN+rVV10 (cutoff 450 eV) chose the structures. RPBE (420 eV) and PBEsol (420 eV) relaxed those again wherever they give a value, with no wider search. All are on r²SCAN+rVV10's lattice. In the DFT code each final energy had a search for lower electronic states with collinear spins, which doesn't try every magnetic order. There is no spin–orbit, zero-point or thermal term, and no vibrations were calculated. The free atom is in each method's lowest state, which needn't be the real atom's.", "search": "The learned potentials PET-MAD-S v1.6.0 and PET-OMat-S v1.0.0 (with D3) and a third one relaxed 350 random, grown and altered starts, and any that split or came within 4.3 Å of its periodic image was dropped. r²SCAN+rVV10 at 450 eV on a 2×2 k-mesh shifted off Γ began to relax 7 of their low structures, and went on with 2, of which 1 had the full settings. A potential also chose some of the relaxations' steps, but every structure here ends on DFT's own forces (at most 0.06 eV/Å, or 0.08 in the other relaxed methods).", "definitions": "A cluster is heaped if an atom sits on top of others, or stands over 1.2 Å above one and clearly further from the slab, so an upright one counts. Any other is called flat, and can be tilted, puckered or even three-dimensional. Either may be a saddle. One under which a bond of the slab has parted counts apart, as reacted. Reactions, alloying and defects weren't searched for. But for their difference, the energies are of the lower of flat and heaped, and a positive binding is a gain.", "known_errors": "This method missed our own marks against measurements. In r²SCAN+rVV10, dimers' binding on metals had a median error of 47% (0.09 eV; always guessing the measured median gives 34%), too strong in 6 of 14, with the right sign in 10 of 11 changes over 0.1 eV. Lone atoms' binding, nearly all on metals, had a median error of 26% (0.53 eV; always guessing the measured median gives 15%), too strong in 21 of 26, with the right sign in 48 of 62 changes over 0.1 eV. Whether the flat cluster of six is the lower gave the observed wetting in 50 of 59 pairs, and wrongly said 'wets' in 9 and 'does not wet' in 0, while guessing that metals alone are wetted gets 50. No nitride, silica or passivated face was among these. A search of twice the effort from another seed, on 25 random pairs of this sort, ended over 0.1 eV lower for 8 of 129 structures and as much higher for 1 (by at most 1.2 eV, or 11% of that one's binding against free atoms). It found 6 forms that the first hadn't, and missed 3. With a denser mesh (and a metal one layer thicker) or a wider sheet, the binding per atom of 12 clusters of four against free atoms moved by at most 0.09 eV (2%). Heaped less flat moved by at most 0.11 eV (10% of its mean size), but for one case whose new search missed the lowest heap, by 2.0 eV.", "energies_eV": {"binding per atom, against lone adatoms": {"r²SCAN+rVV10": 0.2, "RPBE": 0.2, "PBEsol": 0.24}, "binding of the last atom, against a lone adatom": {"r²SCAN+rVV10": 0.4, "RPBE": 0.39, "PBEsol": 0.49}, "energy per atom over the bulk metal": {"r²SCAN+rVV10": 2.02, "RPBE": 1.8, "PBEsol": 1.96}, "binding per atom, against free atoms": {"r²SCAN+rVV10": 6.33, "RPBE": 5.85, "PBEsol": 7.18}}, "agreement_on_the_sign": {"binding per atom, against lone adatoms": "all 3 methods agree"}, "forms_not_found": {"heaped": "The potentials' search gave no heaped structure, so DFT tried none."}, "structures_in_r²SCAN+rVV10": {"surface_cell_ang": [[10.07, 0.0], [-5.04, 8.72]], "flat": {"shape": "a line", "raised_atoms": 0, "distances_between_neighbours_ang": [2.35], "each_atom's_nearest_in_the_slab_ang": ["W 2.50, W 2.56", "W 2.54, W 2.55, W 2.88"], "heights_over_the_clean_slab's_highest_atom_but_H_ang": [2.05, 2.08], "largest_move_of_a_slab_atom_but_H_ang": 0.09, "bader_charge_e": -0.37, "atoms'_Hirshfeld_moments_muB": [0.0, 0.0], "moment_of_the_cell_muB": 0.0, "work_function_eV": 3.82, "binding_within_the_cluster_lifted_off_and_frozen_eV": 3.35, "binding_of_that_frozen_cluster_to_the_slab_eV": 9.3, "distance_to_its_periodic_image_ang": 7.9, "atoms_from_its_middle_ang": ["W -0.19 -1.16 -0.01", "W 0.19 1.16 0.01"], "nearest_slab_atoms_ang": ["W 1.21 -0.62 -2.01", "W 1.19 2.24 -2.05", "W -1.36 0.77 -1.97", "W -1.37 -2.16 -2.06"]}}, "lone_adatom": {"binding_against_the_free_atom_eV": {"r²SCAN+rVV10": 6.13, "RPBE": 5.65, "PBEsol": 6.94}, "in_r²SCAN+rVV10": {"each_atom's_nearest_in_the_slab_ang": ["W 2.52, W 2.52, W 2.52"], "heights_over_the_clean_slab's_highest_atom_but_H_ang": [1.89], "largest_move_of_a_slab_atom_but_H_ang": 0.04, "bader_charge_e": -0.18, "atoms'_Hirshfeld_moments_muB": [0.0], "moment_of_the_cell_muB": 0.0, "work_function_eV": 4.26}}, "free_atom's_unpaired_electrons": {"r²SCAN+rVV10": 6.0, "RPBE": 6.0, "PBEsol": 6.0}, "bulk_metal_cohesive_energy_eV": {"r²SCAN+rVV10": 8.35, "RPBE": 7.65, "PBEsol": 9.14}, "clean_slab_in_r²SCAN+rVV10": {"work_function_eV": 5.18}, "run_times": ["relaxations with a learned potential, and not DFT, 5 runs (85 to 86 atoms): 1 to 18 s each on one shared H100.", "search for a cluster's structures on the learned potential PET-MAD-S v1.6.0, 2 runs (85 to 86 atoms): 121 to 295 s each on 8 vCPUs (AMD EPYC, Intel Xeon).", "search for a cluster's structures on the learned potential PET-OMat-S v1.0.0, 2 runs (85 to 86 atoms): 88 to 183 s each on 8 vCPUs (AMD EPYC, Intel Xeon).", "r²SCAN+rVV10 points of a first look at a cluster, in the DFT code, 6 runs (85 to 86 atoms): 207 to 533 s each on 8 vCPUs (AMD EPYC, AMD EPYC 9755, Intel Xeon).", "r²SCAN+rVV10 points of a first look at a cluster (first steps chosen on PET-MAD-S v1.6.0, corrected to them), in the DFT code, 5 runs (85 to 86 atoms): 177 to 725 s each on 8 vCPUs (AMD EPYC, AMD EPYC 9755, Intel Xeon).", "r²SCAN+rVV10 points that relax a cluster (first steps chosen on PET-MAD-S v1.6.0, corrected to them), in the DFT code (86 atoms): 176 s on 8 vCPUs (AMD EPYC 9755).", "r²SCAN+rVV10 points that relax a cluster, with the search for lower states (first steps chosen on PET-MAD-S v1.6.0, corrected to them), in the DFT code, 2 runs (85 to 86 atoms): 732 to 1,202 s each on 16 vCPUs (AMD EPYC, Intel Xeon 6975P-C).", "RPBE points that relax a cluster, with the search for lower states (first steps chosen on PET-MAD-S v1.6.0, corrected to them), in the DFT code, 2 runs (85 to 86 atoms): 187 to 652 s each on 16 vCPUs (AMD EPYC, Intel Xeon).", "PBEsol points that relax a cluster, with the search for lower states (first steps chosen on PET-MAD-S v1.6.0, corrected to them), in the DFT code, 2 runs (85 to 86 atoms): 404 to 1,489 s each on 16 vCPUs (AMD EPYC 9755, Intel Xeon).", "r²SCAN+rVV10 single points of a cluster lifted off its slab, with the search for lower states, in the DFT code (2 atoms): 326 s on 8 vCPUs (Intel Xeon).", "r²SCAN+rVV10 relaxation of a clean slab (84 atoms): 321 s on 16 vCPUs (AMD EPYC).", "test of whether clusters break a slab's bonds, on the learned potential PET-MAD-S v1.6.0 (88 atoms): 201 s on 4 vCPUs (AMD EPYC).", "test of whether clusters break a slab's bonds, on the learned potential PET-OMat-S v1.0.0 (88 atoms): 132 s on 4 vCPUs (AMD EPYC).", "drawing of a cluster's random starts, 14 runs (85 to 90 atoms): 1 to 4 s each on 4 vCPUs (AMD EPYC, Intel Xeon).", "r²SCAN+rVV10 points of a first look at a cluster (first steps chosen on PET-OMat-S v1.0.0, corrected to them), in the DFT code (85 atoms): 255 s on 8 vCPUs (AMD EPYC).", "RPBE relaxation of a clean slab, 2 runs (84 atoms): 19 to 276 s each on 16 vCPUs (AMD EPYC).", "PBEsol relaxation of a clean slab, 2 runs (84 atoms): 14 to 209 s each on 16 vCPUs (AMD EPYC).", "r²SCAN+rVV10 single point of a clean slab, with the search for lower states, in the DFT code (84 atoms): 375 s on 16 vCPUs (AMD EPYC).", "r²SCAN+rVV10 states of a free atom in the DFT code (1 atoms): 31 s on 8 vCPUs (AMD EPYC).", "r²SCAN+rVV10 relaxation of a bulk metal in the DFT code (1 atoms): 9 s on 8 vCPUs (AMD EPYC).", "RPBE single point of a clean slab, with the search for lower states, in the DFT code (84 atoms): 190 s on 16 vCPUs (AMD EPYC).", "RPBE states of a free atom in the DFT code (1 atoms): 13 s on 8 vCPUs (AMD EPYC).", "RPBE relaxation of a bulk metal in the DFT code (1 atoms): 7 s on 8 vCPUs (AMD EPYC).", "PBEsol single point of a clean slab, with the search for lower states, in the DFT code (84 atoms): 194 s on 16 vCPUs (AMD EPYC).", "PBEsol states of a free atom in the DFT code (1 atoms): 13 s on 8 vCPUs (AMD EPYC).", "PBEsol relaxation of a bulk metal in the DFT code (1 atoms): 8 s on 8 vCPUs (AMD EPYC)."]}